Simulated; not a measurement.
{"title": "Mo dissolved in NbO-type WN", "series": ["Guests in NbO-type WN, between the sites", "Guests in NbO-type WN, on the W site", "Mo in conducting nitrides, between the sites", "Mo in conducting nitrides, on a metal's site"], "method": "Plane-wave PAW DFT in our DFT code, in a neutral periodic cell of the ideal crystal, of fixed size, at 0 K, with no zero-point energy or spin–orbit coupling. The learned potential PET-OMat-S 1.0 proposed starting structures, and gives none of the values. r²SCAN relaxed them with quicker settings: a 2×2×2 k-mesh, a smearing of 0.2 eV, coarser grids, larger cores for a host's late metals, and plane waves that fade out around 390 eV. r²SCAN's energies are single points at those structures, on a 6×6×6 mesh (interpolated from a coarser one) with that cutoff at 510 eV and a search for lower electronic and magnetic states, and are extrapolated from a smearing of 0.1 eV to none. PBEsol, RPBE and optB86b-vdW gave single points on the coarse mesh, with spin only where r²SCAN has moments and with those structures stretched to each one's own lattice, and take r²SCAN's correction for the mesh.", "definitions": "A solution energy is that of putting one guest atom in the crystal, and is positive where that costs energy. The guest comes from body-centred cubic Mo. A removed host atom goes to a reservoir at either of two limits. Each is where the host meets that pure element (body-centred cubic W; N₂ gas) or, if that comes first, where the other element's vacancies cost nothing. Each method has its own limits, which are named as in r²SCAN. These are outer bounds, which ignore antisites, the host's other compounds and any that the guest would form. A relaxation volume is by how much the defect would swell a free crystal, from the cell's pressure. The strain energy is roughly what that swelling would take off the solution energy, and hasn't been taken off. A route's highest saddle includes the making of any vacancy, and so is its activation energy in equilibrium, along its easiest direction. Routes and sites that aren't listed aren't compared, and may be lower.", "known_errors": "These solution energies haven't been checked against measurements. Interstitials' barriers in compounds haven't been checked against measurements. In tests, a final mesh 1.6 times as dense moved 9 solution energies by 0.03 eV on average (0.9% of their size, and 0.06 eV at most). Cells of twice the size moved 15 solution energies by 0.05 eV on average (1.4% of their size, and 0.19 eV at most). VASP in our DFT code's place moved 9 solution energies by 0.01 eV on average (0.3% of their size, and 0.03 eV at most).", "doubts": ["Some of these results are doubtful; see the notes after them."], "host": {"name": "NbO-type WN", "structure": "NbO type, which is rock salt with ordered vacancies on a quarter of both sites", "space_group": "Pm-3m (221)", "r²SCAN lattice constants, Å": [4.101, 4.101, 4.101], "r²SCAN bulk modulus, GPa": 371, "supercell": "96 sites, at least 11.6 Å from their images", "formation energy, eV per atom": {"r²SCAN": -0.48, "PBEsol": -0.55, "RPBE": -0.24, "optB86b-vdW": -0.54}, "r²SCAN mean Bader charges, e": {"W": 1.51, "N": -1.51}, "r²SCAN chemical potentials, in eV from the pure elements'": {"W-rich": {"W": 0.0, "N": -0.96}, "N-rich": {"W": -0.96, "N": 0.0}}}, "sites": {"on the W site": {"solution energy, eV": {"against pure W": {"r²SCAN": 0.0, "PBEsol": -0.04, "RPBE": -0.02, "optB86b-vdW": -0.03}, "W-rich": {"r²SCAN": 0.0, "PBEsol": -0.04, "RPBE": -0.02, "optB86b-vdW": -0.03}, "N-rich": {"r²SCAN": -0.96, "PBEsol": -1.13, "RPBE": -0.5, "optB86b-vdW": -1.11}}, "agreement": "r²SCAN, PBEsol, RPBE and optB86b-vdW put its value against pure W from -0.04 to 0.00 eV.", "in r²SCAN": {"guest's nearest atoms' distances, Å": {"N": [2.05, 2.06, 2.06, 2.06]}, "guest's Bader charge, e": 1.36, "guest's Bader volume, Å³": 11.9, "guest's moment, μB": 0.0, "relaxation volume, Å³": -0.5, "those distances in the perfect crystal, Å": {"N": [2.05, 2.05, 2.05, 2.05]}, "guest's distance from the site, Å": 0.0, "largest move of a host atom, Å": 0.01, "strain energy of the fixed cell, eV": 0.0, "atoms around the guest (x y z from it, Å)": "N 2.05 0.00 0.00; N 0.00 0.00 -2.06; N 0.00 0.00 2.06; N -2.06 0.00 0.00; W 2.05 -2.04 0.00; W -2.06 -2.04 0.00; W 0.00 -2.04 -2.06; W 0.00 -2.04 2.06; W 2.05 2.05 0.00; W 0.00 2.04 -2.06; W 0.00 2.04 2.06; W -2.06 2.04 0.00"}}, "added, as an interstitial": {"solution energy, eV": {"r²SCAN": 0.4, "PBEsol": 0.03, "RPBE": 0.51, "optB86b-vdW": 0.15}, "agreement": "r²SCAN, PBEsol, RPBE and optB86b-vdW put it from 0.03 to 0.51 eV, a spread of 120% of r²SCAN's value.", "in r²SCAN": {"form": "The guest lies off the sites, 1.98 Å from the nearest.", "guest's nearest atoms' distances, Å": {"N": [2.14, 2.14, 2.15, 2.15, 2.16, 2.17]}, "guest's Bader charge, e": 1.39, "guest's Bader volume, Å³": 10.4, "guest's moment, μB": 0.0, "relaxation volume, Å³": 7.8, "atoms around the guest (x y z from it, Å)": "N -2.14 -0.09 0.01; N 0.09 2.14 0.00; N 0.08 -0.08 -2.15; N 0.08 -0.08 2.15; N 2.16 -0.08 0.01; N 0.08 -2.16 0.00; W -1.99 1.99 0.00; W -1.96 -0.08 -2.07; W 0.07 1.96 2.07; W 0.07 2.05 -2.08; W -2.05 -0.08 2.09; W 2.16 2.01 0.00; W -2.02 -2.16 0.00; W 2.11 -0.08 -2.09; W 0.07 -2.12 2.09; W 0.07 -2.21 -2.09; W 2.21 -0.08 2.10; W 2.18 -2.18 0.00", "strain energy of the fixed cell, eV": 0.06}}}, "compared": {"W-rich": {"lowest of these sites": {"r²SCAN": "W site", "PBEsol": "W site", "RPBE": "W site", "optB86b-vdW": "W site"}, "each route's highest saddle over the guest on its lowest site, eV": {"as an interstitial": {"r²SCAN": 5.9, "PBEsol": 5.72, "RPBE": 5.84, "optB86b-vdW": 5.58}}}, "N-rich": {"lowest of these sites": {"r²SCAN": "W site", "PBEsol": "W site", "RPBE": "W site", "optB86b-vdW": "W site"}, "each route's highest saddle over the guest on its lowest site, eV": {"as an interstitial": {"r²SCAN": 6.86, "PBEsol": 6.81, "RPBE": 6.31, "optB86b-vdW": 6.66}}}}, "notes_on_the_results": {"doubts": ["The route as an interstitial has doubts, which its own record lists."]}, "run_times": ["r²SCAN relaxation of the perfect supercell, in our DFT code (96 atoms): 46 s on 16 vCPUs (AMD EPYC).", "r²SCAN single points at the full cutoff, on the fine mesh with a search for lower electronic states, and on the coarse mesh, in our DFT code, 5 runs (96 to 97 atoms): 579 to 2,704 s each on 16 vCPUs (AMD EPYC, Intel Xeon).", "single points in PBEsol, RPBE, optB86b-vdW, in our DFT code, 3 runs (96 to 97 atoms): 85 to 3,335 s each on 8 vCPUs (AMD EPYC, Intel Xeon).", "relaxations of a reference crystal or molecule in each functional, in our DFT code, 8 runs (1 to 6 atoms): 6 to 14 s each on 8 vCPUs (AMD EPYC).", "a search for single sites' forms with the learned potential PET-OMat-S 1.0, which only proposes structures (96 atoms): 65 s on 4 vCPUs (AMD EPYC).", "r²SCAN relaxations of one site, in our DFT code (96 atoms): 116 s on 8 vCPUs (AMD EPYC).", "a search for forms and paths with the learned potential PET-OMat-S 1.0, which only proposes structures, 2 runs (97 atoms): 2,191 to 2,418 s each on 8 vCPUs (AMD EPYC).", "a stretch of the search for the lowest path, which is many r²SCAN relaxations and elastic bands, in our DFT code, 12 runs (97 atoms): 14 to 4,128 s each on 16 vCPUs (AMD EPYC, Intel Xeon).", "a search for forms and paths with the learned potential PET-MAD-S 1.6, which only proposes structures (97 atoms): 4,544 s on 8 vCPUs (AMD EPYC).", "single points in HSE06, in our DFT code (97 atoms): 75 s on one H100."]}